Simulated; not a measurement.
{"reaction": "Ta(CH3O)5 + AlH3 → TaH(CH3O)4 + AlH2(CH3O)", "what": "Exchange of ligands in the gas: CH3O on Ta changes places with H on the Al of AlH3.", "about": "One reaction of two uncharged molecules in the gas. The first is a precursor for atomic layer or chemical vapour deposition, a fragment of one or the product of its earlier exchanges, and the other a co-reactant, etchant, by-product or radical that it may meet. Such reactions run where doses overlap, and are only analogues of those on a surface. The reaction was listed by rule, so the same pair may react faster in another way, and its molecules may never have been made. Each is taken as a monomer, though some, such as BH3 and many of Al's, dimerise. Formulas show which atoms are joined, and no multiple bonds.", "method": {"program": "PySCF 2.15.1, in Gaussian basis sets with density fitting. Elements beyond Kr have scalar-relativistic core potentials, and lighter ones no relativity.", "search": "The learned potential OrbMol-v2 searched each molecule's shapes, conformers and spins. It sought the path from random guesses with the bonds half made, and by drawing the free molecules together, and followed each saddle down on both sides. Isomers of one complex are taken to interconvert freely.", "structures": "The lowest few forms of each molecule and the lowest path's saddles were relaxed in ωB97X-D3(BJ), in def2-TZVP with def2-SVP on C and H. So were that path's intermediates, and the reactants' complex and the deepest one where the potential binds them by over 34 kJ/mol, in one whole spin. That functional also gave the harmonic vibrations (by finite differences), the dipoles, the Mayer bond orders and the Hirshfeld charges, whose free atoms are spherical, spin-restricted Hartree–Fock ones.", "energies": "Single points on those structures in def2-TZVPD, with no counterpoise correction. ωB97M-V is the main method, and each molecule has the spin that is lowest in it. Open shells are unrestricted, and so is a singlet saddle, pair's complex or molecule with a partly filled d shell, where ωB97X-D3(BJ) finds that lower. Those states were tested for stability only in that functional, from which the others start. The d⁰ molecules of Cr, Ru and Os were tested too, unless a doubt says otherwise, but are taken as open shells only where all four functionals prefer that by 8 kJ/mol or more, since exact exchange favours it. Other singlet molecules are restricted and untested. r²SCAN has no exact exchange, and usually puts barriers too low. Spin–orbit coupling is left out, but for the levels of free O, OH and halogen atoms, which are from separate first-order PBE0 runs in our DFT code.", "thermal_terms": "Ideal gases at 1 bar, of rigid rotors with unscaled harmonic vibrations, each in one conformer. The entropy of modes under about 100 cm⁻¹ is damped by Grimme's formula. All the methods share these terms.", "rates": "Transition-state theory from the free reactants over each saddle, with Eckart's tunnelling. That is in series with their meeting, as hard spheres 5 Å across, and with the products' parting, by detailed balance with such a meeting (or for a single product, with its falling apart at kT/h). They're forward rates, in the limit of high pressure, with any complex in a steady state. An error of 10 kJ/mol changes one eightfold at 300 °C. The shared entropies' error can be tenfold too, and isn't in the spread."}, "known_errors": ["Against measurements on small molecules, ωB97M-V missed three of our five marks. Its reaction enthalpies are off by 7 kJ/mol on average (8%) in 27 cases with no transition metal, which passed, and by 20 (24%) in 14 with one, which missed. Its 16 rates of abstraction are off threefold on average, which passed. Its 12 other rates are off twentyfold, and their changes between like cases by 106%, which missed. The worst are its only two of transition metals: Ti(NMe2)4 with NH3 is ten million times too slow, for no known reason, and Fe(CO)4 with H2, which changes spin, 20,000 times too fast. Its 20 activation energies are off by 7 kJ/mol (42%), which missed. In that order CCSD(T), which lacks that Ti case, is off by 6%, 16%, elevenfold, eightfold and 21%. Four more cases have no calculated rate. Nearly all the rates are of silanes and germanes, and none is of Mo, W, Ru, Rh or Ir, nor of an exchange between centres, a silylation, an addition to an oxo or a transfer of O.", "In 47 random cases with a rate, most of them small, a separate search from other random starts gave one over ten times higher in 1 (2%), by 300,000 times, and over ten times lower in 2.", "DFT refines only the potential's lowest saddle for a stage, unless that fails. "], "molecules": {"Ta(CH3O)5": {"spin": "singlet", "reacting_bonds": ["Ta–O 1.92 Å, order 1.05"], "charges_e": ["Ta +0.87"], "dipole_D": 1.15, "symmetry_number": 1}, "AlH3": {"spin": "singlet", "reacting_bonds": ["Al–H 1.59 Å, order 0.95"], "charges_e": ["Al +0.49"], "dipole_D": 0.0, "symmetry_number": 6}, "TaH(CH3O)4": {"spin": "singlet", "reacting_bonds": ["Ta–H 1.79 Å, order 0.98"], "charges_e": ["Ta +0.78"], "dipole_D": 1.76, "symmetry_number": 1}, "AlH2(CH3O)": {"spin": "singlet", "reacting_bonds": ["Al–O 1.69 Å, order 1.17"], "charges_e": ["Al +0.56"], "dipole_D": 1.04, "symmetry_number": 1}}, "reaction_enthalpy_at_298_K_kJ_mol": {"ωB97M-V": -9.7, "PW6B95-D3(BJ)": -9.6, "PBE0-D3(BJ)": -9.8, "r²SCAN-D4": -7.5, "range": "2.3 kJ/mol, 25% of their mean size", "signs": "agree"}, "of_which_zero_point_kJ_mol": 5.9, "reaction_entropy_at_298_K_J_mol_K": 26.1, "ωB97M-V_reaction_free_energy_at_1_bar_kJ_mol": {"100 °C": -19.5, "200 °C": -22.2, "300 °C": -24.8, "400 °C": -27.4}, "paths": [{"whole_spin": "singlet", "tries": 88, "path": "The lowest found. A lower one may exist.", "stages": [{"no_barrier": "On the potential the free reactants can fall together into an intermediate with both the old and the new bonds with no barrier. ωB97X-D3(BJ) single points at 26 places on that approach, from +4 to -206 kJ/mol over those molecules in their lowest spins, show none over 4 kJ/mol, though one between two of them wouldn't show, and that functional and basis tend to bind more than ωB97M-V does."}, {"no_barrier": "On the potential the free products can fall together into an intermediate with both the old and the new bonds with no barrier. ωB97X-D3(BJ) single points at 20 places on that approach, from +4 to -198 kJ/mol over those molecules in their lowest spins, show none over 4 kJ/mol, though one between two of them wouldn't show, and that functional and basis tend to bind more than ωB97M-V does."}], "lowest_complexes_found": [{"what": "the products' complex", "enthalpy_over_the_free_reactants_at_298_K_kJ_mol": {"ωB97M-V": -194.3, "PW6B95-D3(BJ)": -191.7, "PBE0-D3(BJ)": -185.1, "r²SCAN-D4": -188.0, "range": "9.2 kJ/mol, 5% of their mean size", "signs": "agree"}, "entropy_at_298_K_J_mol_K": -179.5, "parting": ["Ta–O 2.15 Å, order 0.48", "Al–H 2.94 Å, order 0.00"], "forming": ["Ta–H 1.82 Å, order 0.99", "Al–O 1.83 Å, order 0.67"], "other_bonds_between_the_two": ["O–Al 1.83 Å, order 0.67"], "charge_on_the_first_reactants_atoms_e": 0.17}, {"what": "an intermediate with both the old and the new bonds", "enthalpy_over_the_free_reactants_at_298_K_kJ_mol": {"ωB97M-V": -168.3, "PW6B95-D3(BJ)": -172.3, "PBE0-D3(BJ)": -169.5, "r²SCAN-D4": -172.9, "range": "4.6 kJ/mol, 3% of their mean size", "signs": "agree"}, "entropy_at_298_K_J_mol_K": -166.7, "parting": ["Ta–O 2.15 Å, order 0.47", "Al–H 1.69 Å, order 0.56"], "forming": ["Ta–H 2.03 Å, order 0.40", "Al–O 1.83 Å, order 0.68"], "other_bonds_between_the_two": ["Ta–Al 2.95 Å, order 0.22"], "charge_on_the_first_reactants_atoms_e": 0.12}]}], "rates": {"no_saddle": "The methods enter only by the reaction's free energy, so their agreement says nothing of the rate's error.", "°C": [100, 200, 300, 400], "log10_rate_constant_cm3_per_molecule_and_s": {"hard spheres": [-9.4, -9.3, -9.3, -9.3]}, "ωB97M-V_log10_chance_per_collision": [0.0, 0.0, 0.0, 0.0], "ωB97M-V_limited_at_300_°C_by": "the reactants' meeting, so this is only a ceiling, and the need to line up can make the real rate far lower"}, "doubts": ["Some of these results are doubtful; see the notes after them."], "notes_on_the_results": {"doubts": ["At 100 °C and 1 bar a complex's free energy in ωB97M-V is 108 kJ/mol under both the free reactants' and the products'. So once collisions have cooled it the pair can be held there, and the products may come far more slowly than this rate, which counts only free reactants."]}, "run_times": ["search over shapes, conformers and spins, with the learned potential OrbMol-v2 (26 atoms): 218 s on 16 vCPUs (AMD EPYC).", "ωB97X-D3(BJ) relaxations and vibrations, and single points in four functionals, in PySCF (26 atoms): 2,160 s on 16 vCPUs (AMD EPYC).", "search over shapes, conformers and spins, with the learned potential OrbMol-v2, 3 runs (4 to 22 atoms): 13 to 107 s each on 4 vCPUs (AMD EPYC, Intel Xeon).", "ωB97X-D3(BJ) relaxations and vibrations, and single points in four functionals, in PySCF, 2 runs (4 to 8 atoms): 15 to 79 s each on 4 vCPUs (AMD EPYC, Intel Xeon).", "ωB97X-D3(BJ) relaxations and vibrations, and single points in four functionals, in PySCF (22 atoms): 2,447 s on 8 vCPUs (Intel Xeon).", "search for a reaction's path, with the learned potential OrbMol-v2 (30 atoms): 1,872 s on 16 vCPUs (AMD EPYC).", "ωB97X-D3(BJ) single points along a path, in PySCF, 2 runs (30 atoms): 867 to 1,004 s each on 16 vCPUs (AMD EPYC).", "ωB97X-D3(BJ) relaxation of a complex, its vibrations, and single points in four functionals, in PySCF, 2 runs (30 atoms): 3,827 to 4,527 s each on 16 vCPUs (AMD EPYC)."]}